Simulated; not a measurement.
{"material": "R-3 MgPdF₆(01-12) on Pmc2₁ InGaN₂(010) [wurtzite (10-10)]", "family": "junctions of semiconductors and insulators", "design": {"substrate": "InGaN2", "film": "MgPdF6", "fit": 1}, "method": "One abrupt interface between two stoichiometric slabs in vacuum, at 0 K, with the film strained to the substrate. Indices are on the axes of each space group's standard setting. Each crystal was relaxed beforehand in r²SCAN+rVV10 in VASP. The learned potential PET-MAD ranked its faces and endings, and with D3 chose the arrangement, and but for magnetic metals and some other magnets set the film's thinning and inner displacements and each slab's far face, which DFT holds as they are. r²SCAN+rVV10 in our DFT code (PAW, 480 eV, dipole correction) relaxed up to 6 Å on each side of the interface, and the same atoms of each slab alone, for up to three pairs of endings. The values are those of the pair with the highest work of separation less the cost of its two cuts, which is the potential's less what the bare slabs gain in DFT. Band edges are those of the unstrained bulk crystals in HSE06, plus any spin–orbit shift from r²SCAN in VASP, lined up by the atoms' potentials in each slab's middle, and followed to the interface along any field there.", "check_against_measurements": {"summary": "The valence offsets were compared with published measurements on 103 pairs, whatever face was measured, and the conduction offsets on 40, many of them derived from measured gaps. They were 0.91 and 0.93 eV off (root mean square). Half of the valence offsets were within 0.38 eV, but 19 missed by over 1 eV, and the worst by 3.9 eV. Sorted afterwards, those with a face that is said to be made neutral by a partly filled plane, or with a warning of a field, did no better than predicting no change, and those with a gap of over 6 eV were about 1.2 eV off. The work and the dipole are unchecked. About a fifth of the library was added after this comparison: most of its magnets, ordered alloys and semimetals, every crystal of over 24 atoms, and those with Pr, Nd or a noble gas.", "properties": {"valence offset": {"bar": "missed, with a mean error in a change of 0.92 eV, against a bar of 0.35 and 1.76 for predicting no change", "least_change_taken_as_resolved": "0.95 eV"}, "conduction offset": {"bar": "missed, with a mean error in a change of 0.70 eV, against a bar of 0.35 and 1.42 for predicting no change", "least_change_taken_as_resolved": "0.95 eV"}}}, "known_limit": "Our DFT code often warns that a k-mesh, which is shifted off Γ, lacks the crystal's symmetry. For 107 bulk crystals with that warning, the HSE06 gaps were within 0.1 eV of VASP's. Its effect on the slabs is untested.", "warnings": ["Under this face, InGaN₂'s ordered cell has planes with unlike shares of In and Ga, where a random alloy's are alike. So its bare levels and the values belong to this ordering and ending, and needn't be the alloy's.", "InGaN₂ is a small ordered cell, which stands for a crystal whose mixed atoms are usually disordered. Its gap and band edges may differ from a random one's by a few tenths of an eV.", "Nothing tests how far the two crystals would react in time, or whether this interface could be grown. Other faces, endings or oxygen contents can give very different values."], "caution": "Some of these results are doubtful; see the notes after them.", "substrate": {"formula": "InGaN2", "space_group": "Pmc2_1", "lattice_lengths_A": [3.341, 5.848, 5.45], "face": "(010)", "cells_in_the_ending": 1, "outer_planes_before_relaxing": "InN, GaN at 1.0 Å, GaN at 2.8 Å", "on_the_relaxed_bare_face": "each element's outermost atom lies at a depth of 0.0 Å for N, 0.2 Å for In and 0.8 Å for Ga", "hse06_gap_eV": 1.59, "r2scan_rvv10_gap_without_spin_orbit_coupling_eV": 0.82, "spin_orbit_coupling_included": true, "bare_ionisation_energy_eV": 5.82, "bare_electron_affinity_eV": 4.23}, "film": {"formula": "MgPdF6", "space_group": "R-3", "lattice_lengths_A": [4.859, 4.859, 13.521], "face": "(01-12)", "cells_in_the_ending": 1, "outer_planes_before_relaxing": "F, F₂ at 1.2 Å, MgPd at 1.8 Å, F₂ at 2.3 Å (the cut goes through a plane of F₂, and leaves it partly filled, with F)", "on_the_relaxed_bare_face": "each element's outermost atom lies at a depth of 0.0 Å for F, 1.7 Å for Pd and 1.9 Å for Mg", "note": "The lattice lengths are the unstrained crystal's, and the bare levels the strained film's.", "hse06_gap_eV": 4.24, "r2scan_rvv10_gap_without_spin_orbit_coupling_eV": 2.47, "spin_orbit_coupling_included": true, "bare_ionisation_energy_eV": 10.94, "bare_electron_affinity_eV": 6.7}, "fit": "2 cells of MgPdF₆(01-12) on 3 of InGaN₂(010), with [01-1-1] along [001], in 54.6 Å² and 192 atoms; the film is strained by +3.1% and +2.7% in the plane and −0.4% along its normal", "values": {"valence_offset_eV": -2.35, "conduction_offset_eV": 0.29, "work_of_separation_J_per_m2": 1.06, "shortest_distance_across_A": 2.07, "interface_dipole_eV": 2.76, "alignment": "straddling (type I), with the lower conduction edge in InGaN₂ and the higher valence edge in InGaN₂"}, "standard_errors": {}, "definitions": {"valence_offset_eV": "The film's valence edge less the substrate's.", "conduction_offset_eV": "The film's conduction edge less the substrate's.", "work_of_separation_J_per_m2": "The energy to part the interface into two relaxed slabs, with the film still strained.", "shortest_distance_across_A": "The shortest distance between an atom of the substrate and one of the film.", "interface_dipole_eV": "How far joining raises the film's levels against the substrate's, from where a common vacuum level puts them."}, "search": ["the learned potential PET-MAD, with D3's dispersion, relaxed 32 placings of 2 pairs of endings, and has a work of separation of 1.28 J/m² for this one", "InGaN₂ ends, before relaxing and in one cell of its face, in InN, GaN at 1.0 Å, GaN at 2.8 Å", "MgPdF₆ ends, before relaxing and in one cell of its face, in F, F₂ at 1.2 Å, MgPd at 1.8 Å, F₂ at 2.3 Å (the cut goes through a plane of F₂, and leaves it partly filled, with F)", "InGaN₂'s indices are on its ordered cell's axes, and its (010) is the (10-10) face of its parent wurtzite"], "other_endings": ["in the same DFT with InGaN₂ ending in GaN, InN at 1.0 Å, which ranks 0.15 J/m² behind: valence offset −2.70 eV, conduction offset −0.06 eV, dipole +1.66 eV and work of separation 0.95 J/m², with a bare ionisation energy of 6.57 eV for InGaN₂ and F–Ga nearest across (its joined cell's furthest atom, of F, moved 0.60 Å; less sure, for a field in a slab and next to no gap in the joined cell)"], "bonding": "shortest distance across 2.07 Å (F–In, the film's atom first); contacts within 1.17 times their covalent radii and 0.7 Å of both atoms' shortest: F–In 9.2 per nm² at 2.07–2.28 Å", "structure": {"cell_A": [[0.0, 5.45, 0.0], [-10.023, 0.0, 0.0], [0.0, 0.0, 57.6]], "symbols": "In N Ga N N Ga N In In N Ga N N Ga N In In N Ga N N Ga N In In N Ga N N Ga N In In N Ga N N Ga N In In N Ga N N Ga N In In N Ga N N Ga N In In N Ga N N Ga N In In N Ga N N Ga N In In N Ga N N Ga N In In N Ga N N Ga N In In N Ga N N Ga N In F F F Mg Pd F F F F F F Mg Pd F F F F F F Mg Pd F F F F F F Mg Pd F F F F F F Mg Pd F F F F F F Mg Pd F F F F F F Mg Pd F F F F F F Mg Pd F F F F F F Mg Pd F F F F F F Mg Pd F F F F F F Mg Pd F F F F F F Mg Pd F F F", "substrate_atoms": 96, "positions_from_the_learned_potential_A": [[-6.68, 5.25, 6.88], [-6.68, 3.22, 6.65], [-5.01, 2.71, 7.49], [-5.01, 0.78, 7.69], [-5.01, 3.5, 9.35], [-5.01, 5.43, 9.52], [-6.68, 0.57, 10.37], [-6.68, 2.74, 10.41], [-6.68, 5.45, 12.45], [-6.68, 3.28, 12.52], [-5.01, 2.72, 13.43], [-5.01, 0.77, 13.52], [-5.01, 3.5, 15.2], [-5.01, 5.44, 15.3], [-6.68, 0.55, 16.21], [-6.68, 2.72, 16.28], [-6.68, 5.45, 18.3], [-6.68, 3.28, 18.37], [-5.01, 2.72, 19.27], [-5.01, 0.77, 19.37], [-5.01, 3.5, 21.05], [-5.01, 5.44, 21.15], [-6.68, 0.55, 22.06], [-6.68, 2.72, 22.12], [-6.67, 0.01, 24.17], [-6.68, 3.29, 24.21], [-4.99, 2.74, 25.11], [-5.0, 0.8, 25.2], [-4.98, 3.55, 26.9], [-4.99, 0.05, 27.06], [-6.69, 0.62, 27.72], [-6.68, 2.67, 27.79], [-3.34, 5.25, 6.88], [-3.34, 3.22, 6.65], [-1.67, 2.71, 7.49], [-1.67, 0.78, 7.69], [-1.67, 3.5, 9.35], [-1.67, 5.43, 9.52], [-3.34, 0.57, 10.37], [-3.34, 2.74, 10.41], [-3.34, 5.45, 12.45], [-3.34, 3.28, 12.52], [-1.67, 2.72, 13.43], [-1.67, 0.77, 13.52], [-1.67, 3.5, 15.2], [-1.67, 5.44, 15.3], [-3.34, 0.55, 16.21], [-3.34, 2.72, 16.28], [-3.34, 5.45, 18.3], [-3.34, 3.28, 18.37], [-1.67, 2.72, 19.27], [-1.67, 0.77, 19.37], [-1.67, 3.5, 21.05], [-1.67, 5.44, 21.15], [-3.34, 0.55, 22.06], [-3.34, 2.72, 22.12], [-3.34, 0.01, 24.16], [-3.34, 3.3, 24.19], [-1.66, 2.73, 25.1], [-1.68, 0.8, 25.19], [-1.65, 3.55, 26.83], [-1.7, 0.03, 27.04], [-3.34, 0.63, 27.85], [-3.29, 2.72, 27.9], [-0.0, 5.25, 6.88], [-10.02, 3.22, 6.65], [-8.35, 2.71, 7.49], [-8.35, 0.78, 7.69], [-8.35, 3.5, 9.35], [-8.35, 5.43, 9.52], [-10.02, 0.57, 10.37], [-10.02, 2.74, 10.41], [0.0, 5.45, 12.45], [0.0, 3.28, 12.52], [-8.35, 2.72, 13.43], [-8.35, 0.77, 13.52], [-8.35, 3.5, 15.2], [-8.35, 5.44, 15.3], [0.0, 0.55, 16.21], [0.0, 2.72, 16.28], [0.0, 5.45, 18.3], [0.0, 3.28, 18.37], [-8.35, 2.72, 19.27], [-8.35, 0.77, 19.37], [-8.35, 3.5, 21.05], [-8.35, 5.44, 21.15], [0.0, 0.55, 22.06], [0.0, 2.72, 22.12], [-0.01, 0.01, 24.16], [-10.02, 3.3, 24.18], [-8.38, 2.73, 25.11], [-8.36, 0.79, 25.17], [-8.39, 3.53, 26.88], [-8.36, 0.01, 27.01], [-0.01, 0.63, 27.68], [-0.01, 2.71, 28.01], [-3.19, 3.44, 50.95], [-0.33, 4.37, 49.65], [-9.78, 1.67, 49.67], [-1.23, 0.54, 48.99], [-8.82, 3.29, 49.2], [-2.87, 4.91, 48.75], [-2.29, 2.19, 48.76], [-9.48, 3.12, 47.35], [-0.51, 0.42, 47.21], [-2.8, 1.25, 46.02], [-2.16, 4.04, 46.0], [-8.8, 2.94, 45.51], [-1.27, 0.22, 45.47], [-0.41, 1.87, 44.98], [-9.76, 4.63, 44.96], [-2.0, 5.44, 43.72], [-3.04, 2.72, 43.67], [-0.3, 3.53, 42.44], [-9.65, 0.85, 42.42], [-1.27, 5.22, 41.92], [-8.79, 2.5, 41.92], [-2.92, 4.15, 41.43], [-2.24, 1.46, 41.4], [-9.52, 2.28, 40.17], [-0.53, 5.01, 40.12], [-2.81, 0.37, 38.88], [-2.13, 3.13, 38.86], [-8.78, 2.06, 38.36], [-1.27, 4.78, 38.36], [-0.41, 0.99, 37.87], [-9.76, 3.74, 37.85], [-2.0, 4.56, 36.61], [-3.04, 1.84, 36.56], [-0.3, 2.65, 35.32], [-9.65, 5.41, 35.31], [-1.26, 4.34, 34.83], [-8.78, 1.62, 34.81], [-2.88, 3.24, 34.3], [-2.26, 0.55, 34.24], [-9.5, 1.48, 33.0], [-0.52, 4.23, 33.01], [-2.85, 5.03, 31.01], [-2.19, 2.22, 31.8], [-8.72, 1.05, 31.31], [-1.15, 3.78, 31.25], [-0.05, 5.27, 30.56], [-9.3, 2.41, 30.02], [-1.74, 3.19, 29.42], [-8.2, 3.44, 50.95], [-5.34, 4.37, 49.65], [-4.77, 1.67, 49.67], [-6.24, 0.54, 48.99], [-3.81, 3.29, 49.2], [-7.88, 4.91, 48.75], [-7.3, 2.19, 48.76], [-4.47, 3.12, 47.35], [-5.52, 0.42, 47.21], [-7.81, 1.25, 46.02], [-7.17, 4.04, 46.0], [-3.79, 2.94, 45.51], [-6.28, 0.22, 45.47], [-5.43, 1.87, 44.98], [-4.75, 4.63, 44.96], [-7.02, 5.44, 43.72], [-8.05, 2.72, 43.67], [-5.31, 3.53, 42.44], [-4.63, 0.85, 42.42], [-6.28, 5.22, 41.92], [-3.78, 2.5, 41.92], [-7.93, 4.15, 41.43], [-7.25, 1.46, 41.4], [-4.51, 2.28, 40.17], [-5.54, 5.01, 40.12], [-7.82, 0.37, 38.88], [-7.14, 3.13, 38.86], [-3.77, 2.06, 38.36], [-6.28, 4.78, 38.36], [-5.43, 0.99, 37.87], [-4.75, 3.74, 37.85], [-7.02, 4.56, 36.61], [-8.05, 1.84, 36.56], [-5.31, 2.65, 35.32], [-4.63, 5.41, 35.31], [-6.26, 4.34, 34.83], [-3.77, 1.61, 34.82], [-7.86, 3.24, 34.28], [-7.24, 0.57, 34.26], [-4.57, 1.37, 33.07], [-5.42, 4.0, 32.97], [-7.7, 4.88, 31.82], [-7.06, 2.17, 31.61], [-3.77, 1.16, 31.37], [-6.18, 3.85, 31.23], [-5.38, 0.08, 30.71], [-4.69, 2.73, 30.41], [-7.03, 3.84, 29.49]], "relaxed_positions_A": [[-6.68, 5.25, 6.88], [-6.68, 3.22, 6.65], [-5.01, 2.71, 7.49], [-5.01, 0.78, 7.69], [-5.01, 3.5, 9.35], [-5.01, 5.43, 9.52], [-6.68, 0.57, 10.37], [-6.68, 2.74, 10.41], [-6.68, 5.45, 12.45], [-6.68, 3.28, 12.52], [-5.01, 2.72, 13.43], [-5.01, 0.77, 13.52], [-5.01, 3.5, 15.2], [-5.01, 5.44, 15.3], [-6.68, 0.55, 16.21], [-6.68, 2.72, 16.28], [-6.68, 5.45, 18.3], [-6.68, 3.28, 18.37], [-5.01, 2.72, 19.27], [-5.01, 0.77, 19.37], [-5.01, 3.5, 21.05], [-5.01, 5.44, 21.15], [-6.68, 0.55, 22.06], [-6.68, 2.72, 22.12], [-6.68, -0.01, 24.15], [-6.69, 3.27, 24.22], [-5.01, 2.72, 25.14], [-5.02, 0.78, 25.21], [-5.0, 3.51, 26.92], [-5.02, -0.01, 27.05], [-6.71, 0.6, 27.71], [-6.71, 2.66, 27.85], [-3.34, 5.25, 6.88], [-3.34, 3.22, 6.65], [-1.67, 2.71, 7.49], [-1.67, 0.78, 7.69], [-1.67, 3.5, 9.35], [-1.67, 5.43, 9.52], [-3.34, 0.57, 10.37], [-3.34, 2.74, 10.41], [-3.34, 5.45, 12.45], [-3.34, 3.28, 12.52], [-1.67, 2.72, 13.43], [-1.67, 0.77, 13.52], [-1.67, 3.5, 15.2], [-1.67, 5.44, 15.3], [-3.34, 0.55, 16.21], [-3.34, 2.72, 16.28], [-3.34, 5.45, 18.3], [-3.34, 3.28, 18.37], [-1.67, 2.72, 19.27], [-1.67, 0.77, 19.37], [-1.67, 3.5, 21.05], [-1.67, 5.44, 21.15], [-3.34, 0.55, 22.06], [-3.34, 2.72, 22.12], [-3.36, -0.01, 24.15], [-3.36, 3.27, 24.2], [-1.7, 2.71, 25.13], [-1.69, 0.77, 25.19], [-1.71, 3.49, 26.87], [-1.72, -0.04, 27.02], [-3.36, 0.61, 27.78], [-3.35, 2.72, 28.04], [-0.0, 5.25, 6.88], [-10.02, 3.22, 6.65], [-8.35, 2.71, 7.49], [-8.35, 0.78, 7.69], [-8.35, 3.5, 9.35], [-8.35, 5.43, 9.52], [-10.02, 0.57, 10.37], [-10.02, 2.74, 10.41], [0.0, 5.45, 12.45], [0.0, 3.28, 12.52], [-8.35, 2.72, 13.43], [-8.35, 0.77, 13.52], [-8.35, 3.5, 15.2], [-8.35, 5.44, 15.3], [0.0, 0.55, 16.21], [0.0, 2.72, 16.28], [0.0, 5.45, 18.3], [0.0, 3.28, 18.37], [-8.35, 2.72, 19.27], [-8.35, 0.77, 19.37], [-8.35, 3.5, 21.05], [-8.35, 5.44, 21.15], [0.0, 0.55, 22.06], [0.0, 2.72, 22.12], [-0.02, -0.01, 24.15], [-10.05, 3.27, 24.2], [-8.39, 2.72, 25.12], [-8.37, 0.77, 25.18], [-8.41, 3.49, 26.89], [-8.38, -0.03, 27.0], [-0.03, 0.59, 27.64], [-0.03, 2.68, 27.99], [-3.17, 3.52, 50.94], [-0.31, 4.45, 49.65], [-9.76, 1.76, 49.67], [-1.2, 0.62, 48.98], [-8.8, 3.37, 49.2], [-2.85, 5.0, 48.75], [-2.27, 2.27, 48.76], [-9.46, 3.2, 47.35], [-0.48, 0.5, 47.21], [-2.78, 1.33, 46.02], [-2.14, 4.12, 46.0], [-8.78, 3.02, 45.51], [-1.25, 0.3, 45.47], [-0.39, 1.95, 44.98], [-9.73, 4.71, 44.96], [-1.98, 5.52, 43.72], [-3.01, 2.8, 43.67], [-0.28, 3.61, 42.43], [-9.62, 0.93, 42.42], [-1.24, 5.3, 41.92], [-8.76, 2.58, 41.92], [-2.9, 4.23, 41.42], [-2.22, 1.54, 41.4], [-9.5, 2.36, 40.16], [-0.51, 5.09, 40.12], [-2.78, 0.45, 38.88], [-2.11, 3.21, 38.86], [-8.76, 2.14, 38.36], [-1.25, 4.86, 38.36], [-0.39, 1.07, 37.87], [-9.73, 3.82, 37.85], [-1.98, 4.64, 36.61], [-3.01, 1.92, 36.56], [-0.28, 2.73, 35.32], [-9.62, 5.5, 35.31], [-1.24, 4.42, 34.81], [-8.76, 1.7, 34.8], [-2.86, 3.32, 34.32], [-2.24, 0.65, 34.27], [-9.48, 1.57, 33.02], [-0.51, 4.33, 33.04], [-2.82, 5.08, 30.96], [-2.15, 2.27, 31.84], [-8.65, 1.11, 31.31], [-1.1, 3.83, 31.27], [-0.05, 5.34, 30.57], [-9.13, 2.38, 29.91], [-1.63, 3.19, 29.46], [-8.18, 3.52, 50.94], [-5.32, 4.45, 49.65], [-4.75, 1.76, 49.67], [-6.21, 0.62, 48.98], [-3.79, 3.37, 49.2], [-7.86, 5.0, 48.75], [-7.28, 2.27, 48.76], [-4.44, 3.2, 47.35], [-5.49, 0.5, 47.21], [-7.79, 1.33, 46.02], [-7.15, 4.12, 46.0], [-3.77, 3.02, 45.51], [-6.26, 0.3, 45.47], [-5.4, 1.95, 44.98], [-4.72, 4.71, 44.96], [-6.99, 5.52, 43.72], [-8.03, 2.8, 43.67], [-5.29, 3.61, 42.43], [-4.61, 0.93, 42.42], [-6.26, 5.3, 41.92], [-3.75, 2.58, 41.92], [-7.91, 4.23, 41.42], [-7.23, 1.54, 41.4], [-4.49, 2.36, 40.16], [-5.52, 5.09, 40.12], [-7.8, 0.45, 38.88], [-7.12, 3.21, 38.86], [-3.75, 2.14, 38.36], [-6.26, 4.86, 38.36], [-5.4, 1.07, 37.87], [-4.72, 3.82, 37.85], [-6.99, 4.64, 36.61], [-8.03, 1.92, 36.56], [-5.29, 2.73, 35.32], [-4.61, 5.5, 35.31], [-6.24, 4.42, 34.77], [-3.75, 1.69, 34.81], [-7.86, 3.32, 34.3], [-7.21, 0.68, 34.3], [-4.51, 1.46, 33.06], [-5.38, 4.1, 33.02], [-7.79, 4.95, 31.87], [-6.99, 2.22, 31.61], [-3.73, 1.23, 31.3], [-6.13, 3.94, 31.24], [-5.33, 0.19, 30.73], [-4.39, 2.63, 30.02], [-6.93, 3.94, 29.47]], "largest_force_eV_per_A": 0.078}, "notes_on_the_results": {"warnings": ["MgPdF₆'s bare levels, and so the dipole, are those of its partly filled plane, and may be far from a real surface's. So may the line-up, where the crystals hardly bond.", "The joined cell has next to no gap in r²SCAN, so the offsets depend on how the states there are filled.", "The crystals have begun to react or mix, and the values include that. These atoms have lost at least half of their shortest bonds to their own crystal, and are bonded to the other: 1 F of MgPdF₆ (from Pd to In)."]}, "run_times": ["structure search with the learned potential PET-MAD and D3 (192 atoms): 528 s on 16 vCPUs (AMD EPYC).", "r²SCAN+rVV10 potentials and edges of a bulk crystal in our DFT code, 2 runs (8 atoms): 4 to 14 s each on 16 vCPUs (AMD EPYC, Intel Xeon).", "HSE06 band edges of a bulk crystal in our DFT code, 2 runs (8 atoms): 21 to 22 s each on 16 vCPUs (AMD EPYC, Intel Xeon).", "r²SCAN+rVV10 relaxation of a slab in our DFT code, 5 runs (96 to 192 atoms): 75 to 2,385 s each on 16 vCPUs (AMD EPYC, Intel Xeon).", "r²SCAN+rVV10 single point of a slab in our DFT code, 5 runs (96 to 192 atoms): 43 to 460 s each on 16 vCPUs (AMD EPYC, Intel Xeon)."]}